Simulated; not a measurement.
{"material": "P6₃mc InN(11-20) on Pm-3m SrZrO₃(100)", "family": "junctions of semiconductors and insulators", "design": {"substrate": "SrZrO3 Pm-3m", "film": "InN", "fit": 1}, "method": "One abrupt interface between two stoichiometric slabs in vacuum, at 0 K, with the film strained to the substrate. Indices are on the axes of each space group's standard setting. Each crystal was relaxed beforehand in r²SCAN+rVV10 in VASP. The learned potential PET-MAD ranked its faces and endings, and with D3 chose the arrangement, and but for magnetic metals and some other magnets set the film's thinning and inner displacements and each slab's far face, which DFT holds as they are. r²SCAN+rVV10 in our DFT code (PAW, 480 eV, dipole correction) relaxed up to 6 Å on each side of the interface, and the same atoms of each slab alone, for up to three pairs of endings. The values are those of the pair with the highest work of separation less the cost of its two cuts, which is the potential's less what the bare slabs gain in DFT. Band edges are those of the unstrained bulk crystals in HSE06, plus any spin–orbit shift from r²SCAN in VASP, lined up by the atoms' potentials in each slab's middle, and followed to the interface along any field there.", "check_against_measurements": {"summary": "The valence offsets were compared with published measurements on 103 pairs, whatever face was measured, and the conduction offsets on 40, many of them derived from measured gaps. They were 0.91 and 0.93 eV off (root mean square). Half of the valence offsets were within 0.38 eV, but 19 missed by over 1 eV, and the worst by 3.9 eV. Sorted afterwards, those with a face that is said to be made neutral by a partly filled plane, or with a warning of a field, did no better than predicting no change, and those with a gap of over 6 eV were about 1.2 eV off. The work and the dipole are unchecked. About a fifth of the library was added after this comparison: most of its magnets, ordered alloys and semimetals, every crystal of over 24 atoms, and those with Pr, Nd or a noble gas.", "properties": {"valence offset": {"bar": "missed, with a mean error in a change of 0.92 eV, against a bar of 0.35 and 1.76 for predicting no change", "least_change_taken_as_resolved": "0.95 eV"}, "conduction offset": {"bar": "missed, with a mean error in a change of 0.70 eV, against a bar of 0.35 and 1.42 for predicting no change", "least_change_taken_as_resolved": "0.95 eV"}}}, "warnings": ["Nothing tests how far the two crystals would react in time, or whether this interface could be grown. Other faces, endings or oxygen contents can give very different values."], "caution": "Some of these results are doubtful; see the notes after them.", "substrate": {"formula": "SrZrO3", "space_group": "Pm-3m", "lattice_lengths_A": [4.14, 4.14, 4.14], "face": "(100)", "cells_in_the_ending": 1, "outer_planes_before_relaxing": "ZrO₂, SrO at 2.1 Å", "on_the_relaxed_bare_face": "each element's outermost atom lies at a depth of 0.0 Å for O, 0.2 Å for Zr and 2.0 Å for Sr", "hse06_gap_eV": 4.85, "r2scan_rvv10_gap_without_spin_orbit_coupling_eV": 3.9, "spin_orbit_coupling_included": true, "bare_ionisation_energy_eV": 5.89, "bare_electron_affinity_eV": 1.04}, "film": {"formula": "InN", "space_group": "P6_3mc", "lattice_lengths_A": [3.54, 3.54, 5.723], "face": "(11-20)", "cells_in_the_ending": 1, "outer_planes_before_relaxing": "In₂N₂, In₂N₂ at 1.8 Å", "on_the_relaxed_bare_face": "each element's outermost atom lies at a depth of 0.0 Å for N and 0.2 Å for In", "note": "The lattice lengths are the unstrained crystal's, and the bare levels the strained film's.", "hse06_gap_eV": 0.68, "r2scan_rvv10_gap_without_spin_orbit_coupling_eV": 0.04, "spin_orbit_coupling_included": true, "bare_ionisation_energy_eV": 5.94, "bare_electron_affinity_eV": 5.25}, "fit": "1 cell of InN(11-20) on 2 of SrZrO₃(100), with [1-100] along [011], in 34.3 Å² and 102 atoms; the film is strained by +2.3% and −4.5% in the plane and +1.5% along its normal", "values": {"valence_offset_eV": 1.16, "conduction_offset_eV": -3.01, "work_of_separation_J_per_m2": 2.53, "shortest_distance_across_A": 2.15, "interface_dipole_eV": 1.21, "alignment": "straddling (type I), with the lower conduction edge in InN and the higher valence edge in InN"}, "standard_errors": {}, "definitions": {"valence_offset_eV": "The film's valence edge less the substrate's.", "conduction_offset_eV": "The film's conduction edge less the substrate's.", "work_of_separation_J_per_m2": "The energy to part the interface into two relaxed slabs, with the film still strained.", "shortest_distance_across_A": "The shortest distance between an atom of the substrate and one of the film.", "interface_dipole_eV": "How far joining raises the film's levels against the substrate's, from where a common vacuum level puts them."}, "search": ["the learned potential PET-MAD, with D3's dispersion, relaxed 32 placings of 2 pairs of endings, and has a work of separation of 2.42 J/m² for this one", "SrZrO₃ ends, before relaxing and in one cell of its face, in ZrO₂, SrO at 2.1 Å", "InN ends, before relaxing and in one cell of its face, in In₂N₂, In₂N₂ at 1.8 Å"], "other_endings": ["in the same DFT with SrZrO₃ ending in SrO, ZrO₂ at 2.1 Å, which ranks 0.36 J/m² behind: valence offset +2.07 eV, conduction offset −2.09 eV, dipole +2.92 eV and work of separation 2.14 J/m², with a bare ionisation energy of 5.09 eV for SrZrO₃ and In–O nearest across (its joined cell's furthest atom, of O, moved 0.40 Å)"], "bonding": "shortest distance across 2.15 Å (N–Zr, the film's atom first); contacts within 1.17 times their covalent radii and 0.7 Å of both atoms' shortest: N–Zr 5.8 per nm² at 2.15 Å, In–O 5.8 per nm² at 2.20 Å", "structure": {"cell_A": [[4.14, 4.14, 0.0], [-4.14, 4.14, 0.0], [0.0, 0.0, 56.0]], "symbols": "Sr O Zr O O Sr O Zr O O Sr O Zr O O Sr O Zr O O Sr O Zr O O Sr O Zr O O Sr O Zr O O Sr O Zr O O Sr O Zr O O Sr O Zr O O In In N N In In N N In In N N In In N N In In N N In In N N In In N N In In N N In In N N In In N N In In N N In In N N In In N N", "substrate_atoms": 50, "positions_from_the_learned_potential_A": [[-4.13, 4.15, 7.26], [2.05, 2.05, 6.94], [-2.07, 6.21, 8.97], [-0.0, 2.06, 9.03], [-2.07, 4.14, 9.03], [-0.0, 8.28, 11.16], [-2.07, 6.21, 11.1], [2.07, 2.07, 13.16], [0.0, 2.07, 13.16], [-2.07, 4.14, 13.16], [0.0, 0.0, 15.23], [2.07, 2.07, 15.23], [2.07, 2.07, 17.3], [0.0, 2.07, 17.3], [-2.07, 4.14, 17.3], [0.0, 0.0, 19.37], [2.07, 2.07, 19.37], [2.09, 2.13, 21.44], [0.01, 2.43, 21.57], [-2.43, 4.13, 21.57], [-0.12, 0.21, 23.46], [-1.64, 6.42, 23.48], [2.02, 2.17, 25.5], [0.05, 2.34, 25.09], [-2.33, 4.09, 25.09], [0.01, 4.15, 7.26], [2.05, 6.19, 6.94], [2.07, 6.21, 8.97], [-0.0, 6.2, 9.03], [2.07, 4.14, 9.03], [-0.0, 4.14, 11.16], [2.07, 6.21, 11.1], [2.07, 6.21, 13.16], [0.0, 6.21, 13.16], [2.07, 4.14, 13.16], [0.0, 4.14, 15.23], [2.07, 6.21, 15.23], [2.07, 6.21, 17.3], [0.0, 6.21, 17.3], [2.07, 4.14, 17.3], [0.0, 4.14, 19.37], [2.07, 6.21, 19.37], [2.01, 6.2, 21.44], [0.0, 5.76, 21.25], [2.52, 4.14, 21.26], [-0.2, 4.26, 23.46], [1.87, 5.79, 23.48], [1.97, 6.26, 25.5], [0.03, 5.57, 25.83], [2.71, 4.11, 25.83], [-1.03, 4.21, 48.81], [-0.07, 1.03, 48.81], [-2.26, 5.84, 49.05], [-1.7, 2.26, 49.06], [1.28, 6.29, 47.26], [1.99, 2.86, 47.26], [-0.2, 7.88, 47.22], [0.4, 4.35, 47.22], [-0.78, 4.24, 45.4], [-0.1, 0.78, 45.4], [-2.29, 5.81, 45.44], [-1.67, 2.29, 45.44], [1.3, 6.31, 43.63], [1.97, 2.84, 43.63], [-0.22, 7.86, 43.63], [0.42, 4.36, 43.63], [-0.77, 4.24, 41.84], [-0.1, 0.77, 41.84], [-2.29, 5.79, 41.84], [-1.65, 2.29, 41.84], [1.3, 6.31, 40.04], [1.97, 2.84, 40.04], [-0.22, 7.86, 40.04], [0.42, 4.36, 40.04], [-0.77, 4.24, 38.24], [-0.1, 0.77, 38.24], [-2.29, 5.79, 38.24], [-1.65, 2.29, 38.24], [1.3, 6.31, 36.45], [1.97, 2.84, 36.45], [-0.22, 7.86, 36.45], [0.42, 4.36, 36.45], [-0.77, 4.24, 34.65], [-0.1, 0.77, 34.65], [-2.29, 5.79, 34.65], [-1.65, 2.29, 34.65], [1.3, 6.31, 32.85], [1.97, 2.84, 32.85], [-0.22, 7.86, 32.85], [0.42, 4.36, 32.85], [-0.76, 4.26, 31.07], [-0.12, 0.76, 31.07], [-2.31, 5.78, 31.07], [-1.64, 2.31, 31.07], [1.33, 6.36, 29.29], [1.92, 2.81, 29.29], [-0.27, 7.82, 29.27], [0.46, 4.41, 29.27], [-0.72, 4.33, 27.51], [-0.19, 0.72, 27.51], [-2.38, 5.72, 27.55], [-1.58, 2.38, 27.55]], "relaxed_positions_A": [[-4.13, 4.15, 7.26], [2.05, 2.05, 6.94], [-2.07, 6.21, 8.97], [-0.0, 2.06, 9.03], [-2.07, 4.14, 9.03], [0.0, 8.28, 11.16], [-2.07, 6.21, 11.1], [2.07, 2.07, 13.16], [0.0, 2.07, 13.16], [-2.07, 4.14, 13.16], [0.0, 0.0, 15.23], [2.07, 2.07, 15.23], [2.07, 2.07, 17.3], [0.0, 2.07, 17.3], [-2.07, 4.14, 17.3], [0.0, 0.0, 19.37], [2.07, 2.07, 19.37], [2.08, 2.13, 21.43], [0.01, 2.42, 21.58], [-2.42, 4.13, 21.58], [-0.12, 0.21, 23.45], [-1.65, 6.42, 23.48], [2.02, 2.18, 25.5], [0.04, 2.35, 25.11], [-2.35, 4.1, 25.11], [0.01, 4.15, 7.26], [2.05, 6.19, 6.94], [2.07, 6.21, 8.97], [-0.0, 6.2, 9.03], [2.07, 4.14, 9.03], [0.0, 4.14, 11.16], [2.07, 6.21, 11.1], [2.07, 6.21, 13.16], [0.0, 6.21, 13.16], [2.07, 4.14, 13.16], [0.0, 4.14, 15.23], [2.07, 6.21, 15.23], [2.07, 6.21, 17.3], [0.0, 6.21, 17.3], [2.07, 4.14, 17.3], [0.0, 4.14, 19.37], [2.07, 6.21, 19.37], [2.01, 6.19, 21.43], [0.0, 5.76, 21.26], [2.52, 4.14, 21.26], [-0.21, 4.26, 23.45], [1.86, 5.79, 23.48], [1.96, 6.26, 25.5], [0.03, 5.56, 25.83], [2.72, 4.11, 25.83], [-1.03, 4.22, 48.81], [-0.08, 1.03, 48.81], [-2.27, 5.85, 49.05], [-1.7, 2.27, 49.05], [1.27, 6.3, 47.26], [1.99, 2.87, 47.25], [-0.21, 7.88, 47.22], [0.4, 4.35, 47.22], [-0.79, 4.25, 45.4], [-0.11, 0.79, 45.4], [-2.29, 5.82, 45.44], [-1.67, 2.29, 45.44], [1.3, 6.32, 43.63], [1.96, 2.84, 43.63], [-0.23, 7.87, 43.63], [0.41, 4.37, 43.63], [-0.77, 4.25, 41.84], [-0.11, 0.77, 41.83], [-2.3, 5.8, 41.83], [-1.66, 2.3, 41.84], [1.3, 6.32, 40.04], [1.96, 2.84, 40.04], [-0.23, 7.87, 40.04], [0.41, 4.37, 40.04], [-0.77, 4.25, 38.24], [-0.11, 0.77, 38.24], [-2.3, 5.8, 38.24], [-1.66, 2.3, 38.24], [1.3, 6.32, 36.44], [1.96, 2.84, 36.44], [-0.23, 7.87, 36.44], [0.41, 4.37, 36.44], [-0.77, 4.25, 34.65], [-0.11, 0.77, 34.65], [-2.3, 5.8, 34.65], [-1.66, 2.3, 34.65], [1.3, 6.32, 32.85], [1.96, 2.84, 32.85], [-0.23, 7.87, 32.85], [0.41, 4.37, 32.85], [-0.76, 4.26, 31.05], [-0.12, 0.76, 31.05], [-2.31, 5.78, 31.07], [-1.64, 2.31, 31.07], [1.33, 6.36, 29.27], [1.92, 2.81, 29.27], [-0.27, 7.82, 29.27], [0.46, 4.41, 29.27], [-0.72, 4.32, 27.49], [-0.18, 0.72, 27.49], [-2.37, 5.71, 27.55], [-1.57, 2.37, 27.56]], "largest_force_eV_per_A": 0.006}, "notes_on_the_results": {"warnings": ["r²SCAN all but closes InN's gap, so its edges are less sure."]}, "run_times": ["structure search with the learned potential PET-MAD and D3 (102 atoms): 162 s on 16 vCPUs (Intel Xeon).", "r²SCAN+rVV10 potentials and edges of a bulk crystal in our DFT code, 2 runs (4 to 5 atoms): 4 s each on 16 vCPUs (AMD EPYC).", "HSE06 band edges of a bulk crystal in our DFT code, 2 runs (4 to 5 atoms): 6 to 7 s each on 16 vCPUs (AMD EPYC).", "r²SCAN+rVV10 relaxation of a slab in our DFT code, 5 runs (50 to 102 atoms): 63 to 578 s each on 16 vCPUs (Intel Xeon).", "r²SCAN+rVV10 single point of a slab in our DFT code, 5 runs (50 to 102 atoms): 47 to 125 s each on 16 vCPUs (Intel Xeon)."]}